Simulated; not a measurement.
{"property": "how strain changes a point defect's energies", "host": "α-quartz", "formula": "SiO2", "defect": "Ge on a site of Si paired with a vacancy of Si", "symbol": "Ge_Si–v_Si", "method": "Plane-wave PAW DFT, in a supercell of 144 sites with one k-point away from Γ, Gaussian smearing of 0.01 eV and no symmetry, at 0 K and without vibrations, dispersion or spin–orbit coupling. Each charge starts from its own lowest site, structure and spin, which a search of many sites, rebonded shapes and random moves had found in r²SCAN and HSE06, without strain and with an older build. HSE06 relaxed the atoms to 0.005 eV/Å without strain, and to 0.01 at each strain of the series. DD-r²SCAN and r²SCAN each moved the atoms again, without strain. Each method has its own lattice and elastic constants, and its cutoff's middle is 510 eV in HSE06, 570 eV in DD-r²SCAN and 570 eV in r²SCAN. DD-r²SCAN is a dielectric-dependent global hybrid on r²SCAN, whose 41.7% of exact exchange is the inverse of r²SCAN's optical permittivity. G₀W₀ gives only the slope of the host's gap, on r²SCAN's orbitals and lattice and among 4×4×2 k-points, and warned that its gap or screening isn't converged. Each relaxed cell was searched for lower electronic states, with an open shell's net spin held. A strained one starts from the unstrained structure and magnetic order, so another form may come lower under strain. Dipoles come from the stress less the perfect supercell's, averaged over the defect's own symmetry. Charged formation energies have Kumagai and Oba's correction, with r²SCAN's static permittivity and its slope in the strain. Their dipoles take the band edge's own slope, in place of the program's estimated offset.", "known_error": "Against measurements, and as a share of their mean size, HSE06 missed the volumes of 12 dopants in Si, Ge, GaAs and diamond by 20% on average, the pressure shifts of 16 levels in Si, Ge, GaAs and InP by 19%, and the traceless dipoles of 6 defects in Si and diamond by 26%, with every clear sign right. Most of those levels' shifts are largely the band's own. No other host was checked, and so no oxide or nitride.", "definitions": "Strain and stress are positive in tension. The conventional cell's a lies along x and its b in the plane of x and y, and tensors are listed as xx, yy, zz, yz, xz and xy. The elastic dipole is minus the formation energy's slope in the strain, with the atoms' chemical potentials fixed. The relaxation volume is that energy's slope in the pressure, where 1 Å³ is 6.24 meV/GPa. It's the crystal's change of volume at a fixed number of sites. An atom's listed neighbours are only its nearest, and may leave out bonds that are over about a tenth longer. So these volumes and the series leave out the new site that a vacancy's atom may take elsewhere, which its formation volume and enthalpy would include. A charged defect's values depend on where its electrons go, and have the Fermi level tied to the valence band's top unless they name the conduction band. Where a strain splits either edge, dipoles and slopes take its mean, while the series takes the highest valence state and the lowest conduction one. Under biaxial strain the crystal is a film on the named plane with a free face, and under uniaxial stress a bar along the named direction with free sides, both by linear elasticity. Slopes are for the printed orientation under each equivalent plane or direction. The series takes at each sign the one that lowers the energy most, as if the defect could turn. Each charge is oriented and turned by itself, so the difference of two charges' printed slopes needn't be a level's. The values hold only for the printed form and its copies under the host's symmetry. Any form on an unlike site or along an unlike bond wasn't strained, though it can lie close in energy and have slopes of the other sign.", "notes": ["In this host relaxation volumes, and the slopes that follow from them, can depend on the supercell's size. In r²SCAN a larger supercell changed 5 of 14 tested states' relaxation volumes in this host by 12 to 26%.", "A charged state's volume from the pressure series' energies is rough in this host. A level that involves a strongly relaxed state can depend on the cell. ", "At the charge -1: In the search its energy depended noticeably on the supercell's size.", "By the search it can also take the charge -4, -2 and +1, at which it wasn't strained.", "All the methods share a supercell and k-point that needn't have the host's symmetry. Where an unpaired electron has nearly equal orbitals to choose from, that can pick one or turn the dipole.", "In HSE06 even the far atoms around the charge 0 moved by a mean 0.15 Å, so its dipole probably depends on the supercell.", "The series has no value for the charge 0 at a biaxial strain of +2%, since the whole supercell distorted, so the strained host may not be stable around it.", "In HSE06 even the far atoms around the charge -1 moved by a mean 0.14 Å, so its dipole probably depends on the supercell.", "The series has no value for the charge -1 at a biaxial strain of +1% and a biaxial strain of +2%, since the whole supercell distorted, so the strained host may not be stable around it."], "host_crystal": {"space_group": "P3_221", "a_b_c_Å": {"HSE06": [4.982, 4.982, 5.467], "DD-r²SCAN": [4.904, 4.904, 5.392], "r²SCAN": [4.919, 4.919, 5.416]}, "volume_per_atom_Å3": {"HSE06": 13.06, "DD-r²SCAN": 12.48, "r²SCAN": 12.61}, "bulk_modulus_GPa": {"HSE06": 32, "DD-r²SCAN": 36, "r²SCAN": 38}, "elastic_constants_in_HSE06_GPa": {"C11": 87, "C12": -3, "C13": 7, "C14": 20, "C24": -20, "C33": 94, "C44": 55, "C56": 20, "C66": 45}, "band_gap_eV": {"HSE06": 7.7, "DD-r²SCAN": 10.63, "r²SCAN": 6.61}, "gap_under_pressure_meV_per_GPa": {"HSE06": 105.0, "DD-r²SCAN": 129.0, "r²SCAN": 93.1, "G₀W₀": 77.2}, "dipole_to_add_per_unit_charge_for_the_conduction_band_in_HSE06_eV": [3.5, 3.5, 3.0, 0.0, 0.0, 0.0]}, "states": [{"charge": 0, "net_spin_μB": 0, "structure_in_HSE06": {"point_group_within_0.1_Å": "1", "in_words": "One Ge has 4 O at 1.71 to 1.81 Å, and lies 0.65 Å from a site of Si, which in the perfect crystal has 4 neighbours at a mean 1.61 Å. One O lies between the sites, with 2 O at 1.41 to 1.42 Å. One O lies between the sites, with 1 Si at 1.67 Å and 1 Ge at 1.81 Å. A site of O, which in the perfect crystal has 2 neighbours at a mean 1.61 Å, is empty, with 1 Ge at 1.50 Å from its middle. A site of Si, which in the perfect crystal has 4 neighbours at a mean 1.61 Å, is empty, with 1 O at 1.48 Å and 1 O at 1.63 Å from its middle. A site of O, which in the perfect crystal has 2 neighbours at a mean 1.61 Å, is empty, with 1 Si at 1.43 Å from its middle. The host's other largest moves are O by 0.66 Å, O by 0.63 Å, Si by 0.59 Å and Si by 0.57 Å.", "nearest_atoms_Å": ["Ge 0.82 -1.34 -0.97", "O -1.85 0.56 -0.05", "O 0.90 -0.15 0.39", "O -1.21 1.73 -0.55", "Si 1.82 0.03 1.77", "O -1.72 0.59 1.36", "O 1.80 -2.59 -0.36", "O 1.67 -0.71 -2.33", "O -0.49 -2.22 -1.85", "O 1.94 1.42 2.70", "Si -0.67 -3.42 -2.98"]}, "Bader_charges_and_volumes_in_HSE06": "Ge +2.63 e and 8.4 Å³; O -0.04 e and 12.2 Å³; O -1.46 e and 17.8 Å³; the perfect host's O -1.68 e and 18.2 Å³; the perfect host's Si +3.35 e and 2.7 Å³", "elastic_dipole_eV": {"HSE06": [6.7, -1.1, -13.5, -9.2, -6.0, -8.1], "DD-r²SCAN": [5.3, 1.8, -13.1, -9.7, -6.7, -7.6], "r²SCAN": [4.7, 2.4, -12.0, -9.5, -5.9, -6.5]}, "relaxation_volume_Å3": {"HSE06": -9.4, "DD-r²SCAN": -5.2, "r²SCAN": -2.9}, "slopes_of_the_formation_energy": {"meV_per_%_of_biaxial_strain": {"(0 0 1)": {"HSE06": -76, "DD-r²SCAN": -92, "r²SCAN": -100}}, "meV_per_%_of_strain_under_uniaxial_stress": {"[1 0 0]": {"HSE06": -111, "DD-r²SCAN": -100, "r²SCAN": -89}, "[1 1 0]": {"HSE06": 55, "DD-r²SCAN": 43, "r²SCAN": 29}, "[0 1 0]": {"HSE06": -53, "DD-r²SCAN": -60, "r²SCAN": -65}}}}, {"charge": -1, "net_spin_μB": 1, "structure_in_HSE06": {"point_group_within_0.04_Å": "1", "in_words": "One Ge lies between the sites, with 5 O at 1.76 to 1.99 Å. One O lies between the sites, with 1 Si at 1.61 Å and 1 Ge at 1.99 Å. One O lies between the sites, with 2 Si at 1.62 to 1.63 Å. A site of Si, which in the perfect crystal has 4 neighbours at a mean 1.61 Å, is empty, with 2 O at 1.58 to 1.73 Å from its middle. A site of O, which in the perfect crystal has 2 neighbours at a mean 1.61 Å, is empty, with 1 Si at 1.41 Å from its middle. In all, the count of empty sites is 9, and that of guests and atoms off their own sites 8. The host's other largest moves are O by 0.69 Å, O by 0.69 Å, O by 0.62 Å and Si by 0.60 Å. The largest moments, in μB, are 0.66 on O and 0.28 on O.", "nearest_atoms_Å": ["Si 0.31 -3.76 -2.12", "O 0.25 0.38 -0.40", "Ge 1.34 -1.24 0.00", "O 0.37 -2.48 -1.13", "O -2.44 5.10 0.07", "O -1.42 2.54 0.46", "O -0.61 -1.20 1.50", "O 2.00 -0.22 1.44", "Si -1.95 3.94 1.09", "O -0.57 -0.30 2.46", "O -0.08 -5.18 -1.37", "Si -0.63 1.68 -0.73", "Si -3.35 6.26 -0.60", "O 2.15 -2.74 0.74", "O 2.58 -0.99 -1.22", "O 3.22 1.50 -1.67"]}, "Bader_charges_and_volumes_in_HSE06": "Ge +2.67 e and 6.7 Å³; O -1.53 e and 17.8 Å³; O -1.68 e and 19.0 Å³", "elastic_dipole_eV": {"HSE06": [-1.1, -24.5, -10.6, -6.8, -4.0, 13.3], "DD-r²SCAN": [-0.3, -21.0, -8.8, -5.9, -3.7, 14.0], "r²SCAN": [-0.1, -15.5, -7.6, -5.9, -1.2, 13.1]}, "relaxation_volume_Å3": {"HSE06": -61.0, "DD-r²SCAN": -45.1, "r²SCAN": -32.5}, "relaxation_volume_with_the_Fermi_level_at_the_conduction_band_Å3": {"HSE06": -77.8, "DD-r²SCAN": -65.7, "r²SCAN": -47.4}, "slopes_of_the_formation_energy": {"meV_per_%_of_biaxial_strain": {"(0 0 1)": {"HSE06": 240, "DD-r²SCAN": 199, "r²SCAN": 138}}, "meV_per_%_of_strain_under_uniaxial_stress": {"[1 0 0]": {"HSE06": -33, "DD-r²SCAN": -58, "r²SCAN": -53}, "[1 1 0]": {"HSE06": 56, "DD-r²SCAN": 4, "r²SCAN": -23}, "[0 1 0]": {"HSE06": 322, "DD-r²SCAN": 308, "r²SCAN": 249}}}}], "levels": [{"transition": "(0/-1)", "above_the_valence_band_eV": {"HSE06": 3.85, "DD-r²SCAN": 5.05, "r²SCAN": 2.46}, "growth_of_its_distance_from_the_valence_band_meV_per_GPa": {"HSE06": -322, "DD-r²SCAN": -249, "r²SCAN": -185}, "growth_of_its_distance_from_the_conduction_band_meV_per_GPa": {"HSE06": 427, "DD-r²SCAN": 378, "r²SCAN": 278}}], "series_in_HSE06": {"hydrostatic_pressure": {"volume_change_%": [-1.5, 0.0, 1.5], "pressure_GPa": [0.52, 0.0, -0.45], "band_gap_eV": [7.754, 7.702, 7.649], "charge_0": {"change_in_formation_energy_meV": [-26, 0, 31], "mean_distance_from_Ge_to_its_4_nearest_O_Å": [1.759, 1.76, 1.763], "mean_distance_from_an_empty_site_of_Si_to_its_neighbours_less_any_that_has_left_its_site_Å": [1.538, 1.556, 1.57]}, "charge_-1": {"change_in_formation_energy_meV": [-169, 0, 182], "mean_distance_from_Ge_to_its_4_nearest_O_Å": [1.856, 1.859, 1.861], "mean_distance_from_an_empty_site_of_Si_to_its_neighbours_less_any_that_has_left_its_site_Å": [1.65, 1.655, 1.661]}, "(0/-1)_above_the_valence_band_eV": [3.702, 3.845, 3.996]}, "biaxial_strain_on_(0 0 1)": {"strain_%": [-2.0, -1.0, 0.0, 1.0, 2.0], "stress_GPa": [-1.82, -0.88, 0.0, 0.78, 1.53], "volume_change_per_unit_strain": 1.85, "band_gap_eV": [7.834, 7.768, 7.702, 7.633, 7.55], "rise_of_the_valence_top_beyond_its_mean_slope_meV": [-1, -1, 0, 4, 21], "charge_0": {"change_in_formation_energy_meV": [153, 76, 0, -76, null], "mean_distance_from_Ge_to_its_4_nearest_O_Å": [1.76, 1.76, 1.76, 1.762, null], "mean_distance_from_an_empty_site_of_Si_to_its_neighbours_less_any_that_has_left_its_site_Å": [1.502, 1.528, 1.556, 1.578, null]}, "charge_-1": {"change_in_formation_energy_meV": [-406, -220, 0, null, null], "mean_distance_from_Ge_to_its_4_nearest_O_Å": [1.854, 1.857, 1.859, null, null], "mean_distance_from_an_empty_site_of_Si_to_its_neighbours_less_any_that_has_left_its_site_Å": [1.641, 1.648, 1.655, null, null]}, "(0/-1)_above_the_valence_band_eV": [3.286, 3.548, 3.845, null, null]}, "uniaxial_stress_along_[1 0 0]_unless_another_is_named": {"strain_%": [-1.0, 0.0, 1.0], "stress_GPa": [-0.8, 0.0, 0.8], "volume_change_per_unit_strain": 0.89, "band_gap_eV": [7.733, 7.702, 7.657], "rise_of_the_valence_top_beyond_its_mean_slope_meV": [0, 0, 13], "charge_0": {"direction": ["[1 1 0]", null, "[1 0 0]"], "change_in_formation_energy_meV": [-48, 0, -119], "mean_distance_from_Ge_to_its_4_nearest_O_Å": [1.759, 1.76, 1.761], "mean_distance_from_an_empty_site_of_Si_to_its_neighbours_less_any_that_has_left_its_site_Å": [1.552, 1.556, 1.57]}, "charge_-1": {"direction": ["[0 1 0]", null, "[1 0 0]"], "change_in_formation_energy_meV": [-310, 0, -50], "mean_distance_from_Ge_to_its_4_nearest_O_Å": [1.859, 1.859, 1.858], "mean_distance_from_an_empty_site_of_Si_to_its_neighbours_less_any_that_has_left_its_site_Å": [1.654, 1.655, 1.654]}, "(0/-1)_above_the_valence_band_eV": [3.583, 3.845, 3.914]}}, "run_times": ["HSE06 relaxation and search for lower states of the perfect supercell, in the DFT code (144 atoms): 24 s on one H200.", "HSE06 relaxation and search for lower states, in the DFT code, 2 runs (143 atoms): 30 to 33 s each on one H100.", "HSE06 relaxations and searches for lower states under strain of the perfect supercell, in the DFT code, 2 runs (144 atoms): 36 to 37 s each on one H100.", "HSE06 relaxations and searches for lower states under strain of the perfect supercell, in the DFT code, 3 runs (144 atoms): 38 to 68 s each on one H200.", "HSE06 relaxations and searches for lower states under strain, in the DFT code, 2 runs (143 atoms): 146 to 202 s each on one H100.", "DD-r²SCAN relaxation and search for lower states of the perfect supercell, in the DFT code (144 atoms): 47 s on one H200.", "DD-r²SCAN relaxation and search for lower states, in the DFT code, 2 runs (143 atoms): 37 to 49 s each on one H100.", "r²SCAN relaxation and search for lower states of the perfect supercell, in the DFT code (144 atoms): 97 s on 8 vCPUs (AMD EPYC).", "r²SCAN relaxation and search for lower states, in the DFT code, 2 runs (143 atoms): 185 to 253 s each on 8 vCPUs (AMD EPYC 9755)."]}